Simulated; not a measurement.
{"material": "Pna2₁ BeSiN₂(010) on Pnma BaSi₂O₅(100)", "family": "junctions of semiconductors and insulators", "design": {"substrate": "BaSi2O5", "film": "BeSiN2", "fit": 1}, "method": "One abrupt interface between two stoichiometric slabs in vacuum, at 0 K, with the film strained to the substrate. Indices are on the axes of each space group's standard setting. Each crystal was relaxed beforehand in r²SCAN+rVV10 in VASP. The learned potential PET-MAD ranked its faces and endings, and with D3 chose the arrangement, and but for magnetic metals and some other magnets set the film's thinning and inner displacements and each slab's far face, which DFT holds as they are. r²SCAN+rVV10 in our DFT code (PAW, 480 eV, dipole correction) relaxed up to 6 Å on each side of the interface, and the same atoms of each slab alone, for up to three pairs of endings. The values are those of the pair with the highest work of separation less the cost of its two cuts, which is the potential's less what the bare slabs gain in DFT. Band edges are those of the unstrained bulk crystals in HSE06, plus any spin–orbit shift from r²SCAN in VASP, lined up by the atoms' potentials in each slab's middle, and followed to the interface along any field there.", "check_against_measurements": {"summary": "The valence offsets were compared with published measurements on 103 pairs, whatever face was measured, and the conduction offsets on 40, many of them derived from measured gaps. They were 0.91 and 0.93 eV off (root mean square). Half of the valence offsets were within 0.38 eV, but 19 missed by over 1 eV, and the worst by 3.9 eV. Sorted afterwards, those with a face that is said to be made neutral by a partly filled plane, or with a warning of a field, did no better than predicting no change, and those with a gap of over 6 eV were about 1.2 eV off. The work and the dipole are unchecked. About a fifth of the library was added after this comparison: most of its magnets, ordered alloys and semimetals, every crystal of over 24 atoms, and those with Pr, Nd or a noble gas.", "properties": {"valence offset": {"bar": "missed, with a mean error in a change of 0.92 eV, against a bar of 0.35 and 1.76 for predicting no change", "least_change_taken_as_resolved": "0.95 eV"}, "conduction offset": {"bar": "missed, with a mean error in a change of 0.70 eV, against a bar of 0.35 and 1.42 for predicting no change", "least_change_taken_as_resolved": "0.95 eV"}}}, "warnings": ["Only those faces of BaSi₂O₅ that have small cells were tried, so it may have one of lower energy.", "Nothing tests how far the two crystals would react in time, or whether this interface could be grown. Other faces, endings or oxygen contents can give very different values."], "caution": "Some of these results are doubtful; see the notes after them.", "substrate": {"formula": "BaSi2O5", "space_group": "Pnma", "lattice_lengths_A": [13.518, 7.658, 4.581], "face": "(100)", "cells_in_the_ending": 1, "outer_planes_before_relaxing": "Ba, O₂ at 0.6 Å, Si₂O at 1.8 Å, O₂ at 2.4 Å", "on_the_relaxed_bare_face": "each element's outermost atom lies at a depth of 0.0 Å for Ba, 0.3 Å for O and 1.6 Å for Si", "hse06_gap_eV": 6.68, "r2scan_rvv10_gap_without_spin_orbit_coupling_eV": 5.45, "spin_orbit_coupling_included": true, "bare_ionisation_energy_eV": 6.08, "bare_electron_affinity_eV": -0.61}, "film": {"formula": "BeSiN2", "space_group": "Pna2_1", "lattice_lengths_A": [4.969, 5.739, 4.672], "face": "(010)", "cells_in_the_ending": 1, "outer_planes_before_relaxing": "BeSiN₂, BeSiN₂ at 1.5 Å, BeSiN₂ at 2.9 Å", "on_the_relaxed_bare_face": "each element's outermost atom lies at a depth of 0.0 Å for N, 0.2 Å for Be and 0.2 Å for Si", "note": "The lattice lengths are the unstrained crystal's, and the bare levels the strained film's.", "hse06_gap_eV": 6.5, "r2scan_rvv10_gap_without_spin_orbit_coupling_eV": 5.76, "spin_orbit_coupling_included": false, "bare_ionisation_energy_eV": 7.69, "bare_electron_affinity_eV": 1.18}, "fit": "3 cells of BeSiN₂(010) on 2 of BaSi₂O₅(100), with [001] along [001], in 70.2 Å² and 240 atoms; the film is strained by +2.7% and −2.0% in the plane and −0.1% along its normal", "values": {"valence_offset_eV": 2.46, "conduction_offset_eV": 2.28, "work_of_separation_J_per_m2": 1.04, "shortest_distance_across_A": 1.69, "interface_dipole_eV": 4.07, "alignment": "staggered (type II), with the lower conduction edge in BaSi₂O₅ and the higher valence edge in BeSiN₂"}, "standard_errors": {}, "definitions": {"valence_offset_eV": "The film's valence edge less the substrate's.", "conduction_offset_eV": "The film's conduction edge less the substrate's.", "work_of_separation_J_per_m2": "The energy to part the interface into two relaxed slabs, with the film still strained.", "shortest_distance_across_A": "The shortest distance between an atom of the substrate and one of the film.", "interface_dipole_eV": "How far joining raises the film's levels against the substrate's, from where a common vacuum level puts them."}, "search": ["the learned potential PET-MAD, with D3's dispersion, relaxed 32 placings of 2 pairs of endings, and has a work of separation of 1.13 J/m² for this one", "BaSi₂O₅ ends, before relaxing and in one cell of its face, in Ba, O₂ at 0.6 Å, Si₂O at 1.8 Å, O₂ at 2.4 Å", "BeSiN₂ ends, before relaxing and in one cell of its face, in BeSiN₂, BeSiN₂ at 1.5 Å, BeSiN₂ at 2.9 Å"], "other_endings": ["in the same DFT with BeSiN₂ ending in another arrangement of the same planes, which ranks 0.27 J/m² behind: valence offset +1.98 eV, conduction offset +1.81 eV, dipole +3.64 eV and work of separation 0.75 J/m², with a bare ionisation energy of 7.73 eV for BeSiN₂ and Si–O nearest across (its joined cell's furthest atom, of O, moved 0.96 Å)"], "bonding": "shortest distance across 1.69 Å (Si–O, the film's atom first); contacts within 1.17 times their covalent radii and 0.7 Å of both atoms' shortest: Si–O 4.3 per nm² at 1.69–1.80 Å, Be–Ba 4.3 per nm² at 2.56–3.14 Å, N–Ba 11.4 per nm² at 2.63–3.19 Å", "structure": {"cell_A": [[4.581, 0.0, 0.0], [0.0, 15.316, 0.0], [0.0, 0.0, 50.4]], "symbols": "Ba O O O Si Si O O O O Si Si O O O Ba Ba O O O Si Si O O O O Si Si O O O Ba Ba O O O Si Si O O O O Si Si O O O Ba Ba O O O Si Si O O O O Si Si O O O Ba Ba O O O Si Si O O O O Si Si O O O Ba Ba O O O Si Si O O O O Si Si O O O Ba N Si Be N N Be Si N N Si Be N N Be Si N N Si Be N N Be Si N N Si Be N N Be Si N N Si Be N N Be Si N N Si Be N N Be Si N N Si Be N N Be Si N N Si Be N N Be Si N N Si Be N N Be Si N N Si Be N N Be Si N N Si Be N N Be Si N N Si Be N N Be Si N N Si Be N N Be Si N N Si Be N N Be Si N N Si Be N N Be Si N N Si Be N N Be Si N N Si Be N N Be Si N N Si Be N N Be Si N", "substrate_atoms": 96, "positions_from_the_learned_potential_A": [[3.26, 1.92, 7.17], [1.18, 3.42, 7.52], [1.18, 0.41, 7.52], [0.2, 5.74, 8.49], [0.65, 7.28, 8.77], [0.65, 4.21, 8.78], [3.88, 3.43, 9.3], [3.88, 0.41, 9.3], [1.59, 4.27, 10.13], [1.59, 7.21, 10.12], [2.92, 0.36, 10.63], [2.92, 3.47, 10.63], [2.48, 1.92, 10.91], [3.5, 4.11, 11.95], [3.5, 7.38, 11.95], [1.0, 5.74, 12.52], [3.58, 1.91, 13.69], [1.08, 3.55, 14.26], [1.08, 0.28, 14.26], [2.15, 5.74, 15.28], [1.67, 7.29, 15.58], [1.67, 4.2, 15.58], [2.99, 3.38, 16.07], [2.99, 0.45, 16.07], [0.7, 4.28, 16.89], [0.7, 7.21, 16.89], [3.96, 0.37, 17.39], [3.96, 3.46, 17.39], [4.44, 1.91, 17.68], [3.37, 4.11, 18.71], [3.37, 7.38, 18.71], [1.29, 5.74, 19.28], [3.29, 1.91, 20.45], [1.33, 3.76, 21.38], [1.16, 0.65, 21.38], [0.5, 5.78, 22.9], [1.23, 7.23, 22.73], [0.87, 4.16, 22.84], [4.17, 3.26, 23.37], [3.83, 0.07, 23.13], [1.88, 4.1, 24.12], [2.62, 7.15, 23.67], [2.9, 0.08, 24.47], [3.11, 3.17, 24.62], [2.63, 1.64, 24.78], [3.63, 3.75, 26.01], [3.43, 8.52, 25.87], [1.23, 6.59, 25.91], [3.26, 9.57, 7.17], [1.18, 11.08, 7.52], [1.18, 8.07, 7.52], [0.2, 13.4, 8.49], [0.65, 14.93, 8.77], [0.65, 11.87, 8.78], [3.88, 11.09, 9.3], [3.88, 8.06, 9.3], [1.59, 11.93, 10.13], [1.59, 14.87, 10.12], [2.92, 8.02, 10.63], [2.92, 11.13, 10.63], [2.48, 9.57, 10.91], [3.5, 11.76, 11.95], [3.5, 15.04, 11.95], [1.0, 13.4, 12.52], [3.58, 9.57, 13.69], [1.08, 11.21, 14.26], [1.08, 7.94, 14.26], [2.15, 13.4, 15.28], [1.67, 14.94, 15.58], [1.67, 11.86, 15.58], [2.99, 11.03, 16.07], [2.99, 8.11, 16.07], [0.7, 11.94, 16.89], [0.7, 14.86, 16.89], [3.96, 8.03, 17.39], [3.96, 11.11, 17.39], [4.44, 9.57, 17.68], [3.37, 11.76, 18.71], [3.37, 15.04, 18.71], [1.29, 13.4, 19.28], [3.29, 9.57, 20.45], [0.86, 11.09, 20.76], [1.38, 7.74, 21.26], [0.6, 13.52, 21.8], [0.7, 14.99, 22.52], [0.34, 11.93, 21.98], [3.3, 11.82, 22.18], [0.39, 8.21, 23.77], [1.0, 11.46, 23.38], [1.54, 14.71, 23.91], [3.46, 8.44, 24.26], [2.61, 11.25, 23.55], [2.88, 9.66, 23.38], [3.05, 11.87, 24.89], [3.38, 14.5, 25.73], [0.72, 12.65, 25.85], [3.68, 3.41, 43.23], [0.69, 3.25, 42.99], [3.04, 1.94, 43.0], [1.45, 1.76, 43.16], [1.4, 4.31, 41.85], [3.12, 4.29, 41.9], [0.84, 5.95, 41.83], [3.69, 6.0, 41.8], [1.39, 1.67, 40.38], [3.13, 1.72, 40.35], [0.82, 3.4, 40.33], [3.67, 3.38, 40.35], [3.67, 5.93, 38.96], [0.83, 5.96, 38.94], [3.13, 4.27, 38.95], [1.39, 4.23, 38.93], [3.68, 3.43, 37.53], [0.84, 3.39, 37.51], [3.12, 1.69, 37.51], [1.38, 1.73, 37.49], [1.38, 4.28, 36.1], [3.12, 4.25, 36.08], [0.84, 5.94, 36.08], [3.68, 5.98, 36.06], [1.39, 1.68, 34.66], [3.13, 1.72, 34.64], [0.83, 3.41, 34.65], [3.67, 3.38, 34.63], [3.67, 5.93, 33.23], [0.83, 5.96, 33.21], [3.13, 4.27, 33.22], [1.39, 4.23, 33.2], [3.69, 3.41, 31.82], [0.84, 3.38, 31.8], [3.12, 1.69, 31.8], [1.38, 1.72, 31.8], [1.39, 4.28, 30.43], [3.12, 4.23, 30.36], [0.85, 5.93, 30.47], [3.69, 5.97, 30.4], [1.4, 1.7, 29.0], [3.14, 1.74, 28.95], [0.84, 3.35, 28.86], [3.69, 3.38, 28.91], [3.73, 5.86, 27.62], [0.66, 5.49, 28.13], [3.08, 4.25, 27.51], [1.42, 4.26, 27.58], [3.68, 13.62, 43.23], [0.69, 13.46, 42.99], [3.04, 12.15, 43.0], [1.45, 11.97, 43.16], [1.4, 14.52, 41.85], [3.12, 14.5, 41.9], [0.84, 0.84, 41.83], [3.69, 0.89, 41.8], [1.39, 11.89, 40.38], [3.13, 11.93, 40.35], [0.82, 13.61, 40.33], [3.67, 13.59, 40.35], [3.67, 0.83, 38.96], [0.83, 0.86, 38.94], [3.13, 14.48, 38.95], [1.39, 14.44, 38.93], [3.68, 13.64, 37.53], [0.84, 13.6, 37.51], [3.12, 11.9, 37.51], [1.38, 11.94, 37.49], [1.38, 14.49, 36.1], [3.12, 14.46, 36.08], [0.84, 0.84, 36.08], [3.68, 0.87, 36.06], [1.39, 11.89, 34.66], [3.13, 11.93, 34.64], [0.83, 13.62, 34.65], [3.67, 13.59, 34.63], [3.67, 0.83, 33.23], [0.83, 0.86, 33.21], [3.13, 14.48, 33.22], [1.39, 14.44, 33.2], [3.68, 13.64, 31.79], [0.84, 13.6, 31.77], [3.13, 11.91, 31.76], [1.38, 11.94, 31.75], [1.37, 14.48, 30.37], [3.11, 14.47, 30.32], [0.84, 0.83, 30.4], [3.68, 0.87, 30.39], [1.4, 11.81, 28.87], [3.15, 11.87, 28.8], [0.82, 13.67, 28.83], [3.68, 13.54, 28.66], [3.74, 0.9, 27.63], [0.73, 0.69, 27.8], [3.03, 14.7, 27.43], [1.37, 14.57, 27.54], [3.68, 8.51, 43.23], [0.69, 8.35, 42.99], [3.04, 7.05, 43.0], [1.45, 6.87, 43.16], [1.4, 9.41, 41.85], [3.12, 9.4, 41.9], [0.84, 11.05, 41.83], [3.69, 11.11, 41.8], [1.39, 6.78, 40.38], [3.13, 6.83, 40.35], [0.82, 8.51, 40.33], [3.67, 8.49, 40.35], [3.67, 11.04, 38.96], [0.83, 11.07, 38.94], [3.13, 9.38, 38.95], [1.39, 9.34, 38.93], [3.68, 8.53, 37.53], [0.84, 8.49, 37.51], [3.12, 6.8, 37.51], [1.38, 6.83, 37.49], [1.38, 9.38, 36.1], [3.12, 9.35, 36.08], [0.84, 11.05, 36.08], [3.68, 11.09, 36.06], [1.39, 6.78, 34.66], [3.13, 6.83, 34.64], [0.83, 8.52, 34.65], [3.67, 8.49, 34.63], [3.67, 11.04, 33.23], [0.83, 11.07, 33.21], [3.13, 9.38, 33.22], [1.39, 9.34, 33.2], [3.69, 8.54, 31.8], [0.84, 8.5, 31.78], [3.13, 6.81, 31.8], [1.39, 6.85, 31.81], [1.38, 9.37, 30.37], [3.12, 9.34, 30.31], [0.85, 11.05, 30.36], [3.69, 11.1, 30.31], [1.39, 6.72, 29.01], [3.13, 6.77, 28.95], [0.82, 8.42, 28.85], [3.66, 8.41, 28.83], [3.75, 10.86, 27.53], [0.73, 10.58, 27.87], [3.06, 9.3, 27.42], [1.4, 9.2, 27.47]], "relaxed_positions_A": [[3.26, 1.92, 7.17], [1.18, 3.42, 7.52], [1.18, 0.41, 7.52], [0.2, 5.74, 8.49], [0.65, 7.28, 8.77], [0.65, 4.21, 8.78], [3.88, 3.43, 9.3], [3.88, 0.41, 9.3], [1.59, 4.27, 10.13], [1.59, 7.21, 10.12], [2.92, 0.36, 10.63], [2.92, 3.47, 10.63], [2.48, 1.92, 10.91], [3.5, 4.11, 11.95], [3.5, 7.38, 11.95], [1.0, 5.74, 12.52], [3.58, 1.91, 13.69], [1.08, 3.55, 14.26], [1.08, 0.28, 14.26], [2.15, 5.74, 15.28], [1.67, 7.29, 15.58], [1.67, 4.2, 15.58], [2.99, 3.38, 16.07], [2.99, 0.45, 16.07], [0.7, 4.28, 16.89], [0.7, 7.21, 16.89], [3.96, 0.37, 17.39], [3.96, 3.46, 17.39], [4.44, 1.91, 17.68], [3.37, 4.11, 18.71], [3.37, 7.38, 18.71], [1.29, 5.74, 19.28], [3.29, 1.91, 20.45], [1.33, 3.74, 21.29], [1.15, 0.62, 21.3], [0.5, 5.77, 22.77], [1.25, 7.21, 22.67], [0.87, 4.15, 22.75], [4.17, 3.25, 23.27], [3.79, 0.04, 23.04], [1.9, 4.1, 24.02], [2.64, 7.13, 23.6], [2.91, 0.08, 24.41], [3.13, 3.18, 24.54], [2.64, 1.64, 24.7], [3.65, 3.78, 25.92], [3.46, 8.51, 25.79], [1.25, 6.63, 25.91], [3.26, 9.57, 7.17], [1.18, 11.08, 7.52], [1.18, 8.07, 7.52], [0.2, 13.4, 8.49], [0.65, 14.93, 8.77], [0.65, 11.87, 8.78], [3.88, 11.09, 9.3], [3.88, 8.06, 9.3], [1.59, 11.93, 10.13], [1.59, 14.87, 10.12], [2.92, 8.02, 10.63], [2.92, 11.13, 10.63], [2.48, 9.57, 10.91], [3.5, 11.76, 11.95], [3.5, 15.04, 11.95], [1.0, 13.4, 12.52], [3.58, 9.57, 13.69], [1.08, 11.21, 14.26], [1.08, 7.94, 14.26], [2.15, 13.4, 15.28], [1.67, 14.94, 15.58], [1.67, 11.86, 15.58], [2.99, 11.03, 16.07], [2.99, 8.11, 16.07], [0.7, 11.94, 16.89], [0.7, 14.86, 16.89], [3.96, 8.03, 17.39], [3.96, 11.11, 17.39], [4.44, 9.57, 17.68], [3.37, 11.76, 18.71], [3.37, 15.04, 18.71], [1.29, 13.4, 19.28], [3.29, 9.57, 20.45], [0.87, 11.09, 20.72], [1.4, 7.73, 21.19], [0.62, 13.5, 21.78], [0.69, 14.98, 22.48], [0.34, 11.92, 21.96], [3.3, 11.81, 22.13], [0.41, 8.19, 23.69], [1.0, 11.41, 23.34], [1.51, 14.74, 23.87], [3.48, 8.42, 24.19], [2.62, 11.24, 23.52], [2.9, 9.65, 23.33], [3.07, 11.89, 24.84], [3.42, 14.51, 25.66], [0.74, 12.64, 25.82], [3.7, 3.41, 43.2], [0.72, 3.25, 42.96], [3.06, 1.94, 42.97], [1.47, 1.76, 43.13], [1.42, 4.31, 41.82], [3.15, 4.29, 41.87], [0.87, 5.95, 41.8], [3.71, 6.0, 41.77], [1.42, 1.68, 40.35], [3.16, 1.72, 40.32], [0.85, 3.4, 40.3], [3.7, 3.38, 40.32], [3.69, 5.93, 38.93], [0.85, 5.97, 38.91], [3.16, 4.27, 38.92], [1.42, 4.23, 38.9], [3.71, 3.43, 37.5], [0.87, 3.39, 37.48], [3.15, 1.7, 37.48], [1.4, 1.73, 37.46], [1.4, 4.28, 36.07], [3.15, 4.25, 36.05], [0.87, 5.94, 36.05], [3.71, 5.98, 36.03], [1.42, 1.68, 34.63], [3.16, 1.72, 34.61], [0.85, 3.41, 34.62], [3.69, 3.38, 34.6], [3.69, 5.94, 33.2], [0.85, 5.97, 33.18], [3.16, 4.27, 33.19], [1.42, 4.23, 33.17], [3.71, 3.41, 31.78], [0.86, 3.38, 31.76], [3.14, 1.69, 31.77], [1.4, 1.72, 31.76], [1.41, 4.29, 30.38], [3.14, 4.24, 30.32], [0.87, 5.94, 30.44], [3.72, 5.97, 30.36], [1.43, 1.7, 28.95], [3.16, 1.74, 28.91], [0.86, 3.34, 28.81], [3.71, 3.38, 28.86], [3.74, 5.86, 27.57], [0.67, 5.47, 28.11], [3.1, 4.24, 27.45], [1.44, 4.26, 27.51], [3.7, 13.62, 43.2], [0.72, 13.46, 42.96], [3.06, 12.15, 42.97], [1.47, 11.97, 43.13], [1.42, 14.52, 41.82], [3.15, 14.5, 41.87], [0.87, 0.84, 41.8], [3.71, 0.9, 41.77], [1.42, 11.89, 40.35], [3.16, 11.93, 40.32], [0.85, 13.61, 40.3], [3.7, 13.59, 40.32], [3.69, 0.83, 38.93], [0.85, 0.86, 38.91], [3.16, 14.48, 38.92], [1.42, 14.44, 38.9], [3.71, 13.64, 37.5], [0.87, 13.6, 37.48], [3.15, 11.91, 37.48], [1.4, 11.94, 37.46], [1.4, 14.49, 36.07], [3.15, 14.46, 36.05], [0.87, 0.84, 36.05], [3.71, 0.88, 36.03], [1.42, 11.89, 34.63], [3.16, 11.93, 34.61], [0.85, 13.62, 34.62], [3.69, 13.59, 34.6], [3.69, 0.83, 33.2], [0.85, 0.86, 33.18], [3.16, 14.48, 33.19], [1.42, 14.44, 33.17], [3.71, 13.64, 31.75], [0.87, 13.6, 31.74], [3.15, 11.92, 31.72], [1.41, 11.94, 31.71], [1.4, 14.48, 30.33], [3.13, 14.49, 30.3], [0.86, 0.84, 30.36], [3.7, 0.87, 30.34], [1.43, 11.82, 28.82], [3.18, 11.87, 28.76], [0.85, 13.68, 28.78], [3.71, 13.54, 28.6], [3.76, 0.91, 27.57], [0.76, 0.71, 27.73], [3.06, 14.7, 27.38], [1.4, 14.58, 27.47], [3.7, 8.51, 43.2], [0.72, 8.35, 42.96], [3.06, 7.05, 42.97], [1.47, 6.87, 43.13], [1.42, 9.42, 41.82], [3.15, 9.4, 41.87], [0.87, 11.06, 41.8], [3.71, 11.11, 41.77], [1.42, 6.78, 40.35], [3.16, 6.83, 40.32], [0.85, 8.51, 40.3], [3.7, 8.49, 40.32], [3.69, 11.04, 38.93], [0.85, 11.07, 38.91], [3.16, 9.38, 38.92], [1.42, 9.34, 38.9], [3.71, 8.53, 37.5], [0.87, 8.49, 37.48], [3.15, 6.8, 37.48], [1.4, 6.83, 37.46], [1.4, 9.39, 36.07], [3.15, 9.35, 36.05], [0.87, 11.05, 36.05], [3.71, 11.09, 36.03], [1.42, 6.78, 34.63], [3.16, 6.83, 34.61], [0.85, 8.52, 34.62], [3.69, 8.49, 34.6], [3.69, 11.04, 33.2], [0.85, 11.07, 33.18], [3.16, 9.38, 33.19], [1.42, 9.34, 33.17], [3.71, 8.54, 31.76], [0.87, 8.52, 31.74], [3.15, 6.82, 31.78], [1.41, 6.86, 31.78], [1.4, 9.38, 30.33], [3.14, 9.36, 30.27], [0.87, 11.06, 30.31], [3.71, 11.11, 30.26], [1.41, 6.73, 28.97], [3.16, 6.77, 28.91], [0.85, 8.42, 28.82], [3.69, 8.41, 28.78], [3.78, 10.86, 27.48], [0.76, 10.57, 27.82], [3.08, 9.3, 27.37], [1.41, 9.19, 27.4]], "largest_force_eV_per_A": 0.036}, "notes_on_the_results": {"warnings": ["The joined cell has rearranged, moving an atom of O in BaSi₂O₅ by 1.4 Å, and another search could end elsewhere."]}, "run_times": ["structure search with the learned potential PET-MAD and D3 (240 atoms): 818 s on 16 vCPUs (AMD EPYC).", "r²SCAN+rVV10 potentials and edges of a bulk crystal in our DFT code, 2 runs (16 to 32 atoms): 6 to 9 s each on 16 vCPUs (AMD EPYC).", "HSE06 band edges of a bulk crystal in our DFT code (32 atoms): 20 s on 60 vCPUs (Intel Xeon).", "HSE06 band edges of a bulk crystal in our DFT code (16 atoms): 7 s on 16 vCPUs (AMD EPYC).", "r²SCAN+rVV10 relaxation of a slab in our DFT code, 5 runs (96 to 240 atoms): 84 to 1,664 s each on 16 vCPUs (AMD EPYC, Intel Xeon).", "r²SCAN+rVV10 single point of a slab in our DFT code, 5 runs (96 to 240 atoms): 60 to 461 s each on 16 vCPUs (Intel Xeon)."]}